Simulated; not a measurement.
{"formula": "BaPt4Ga2", "space_group": "P4_2/mnm", "property": "plasma frequency and Fermi velocity", "method": {"name": "r²SCAN", "program": "The DFT code and BoltzTraP2 26.3.1", "known_error": "In our tests on 28 metals, its plasma frequencies missed the measured ones by 13% in the median and were mostly too high, most of all in the magnets Fe and FeSn, at 1.7 and 2.6 times the measured."}, "notes": ["BoltzTraP2 interpolated the bands from 90 irreducible k-points. The sums over the Fermi surface are at 300 K, without spin–orbit coupling. The plasma frequency is Drude's, unscreened. All electrons are taken to have one mean free path λ, which isn't calculated. Correlations that make electrons heavier are left out."], "structure": {"cell": {"a": 8.001, "c": 4.023}, "sites": [["Ba", "2a", 0, 0, 0], ["Pt", "8i", 0.1582, 0.5853, 0], ["Ga", "4f", 0.2727, 0.2727, 0]], "relaxed_in": "r²SCAN", "starting_structure": "a guess, made by putting other elements into a known structure and scaling its cell"}, "values": {"plasma_frequency_eV": 4.11, "rms_fermi_velocity_1e5_m_per_s": 4.95, "resistivity_times_mean_free_path_1e-16_ohm_m2": 15.8, "lowest_plasma_frequency_eV": 3.05, "highest_plasma_frequency_eV": 5.67, "resistivity_times_mean_free_path_along_best_axis_1e-16_ohm_m2": 8.96, "resistivity_times_mean_free_path_along_worst_axis_1e-16_ohm_m2": 25.7}, "ground_state": {"method": "r²SCAN", "program": "dft", "energy_above_hull_meV_per_atom": 96, "magnetic_order": "none"}, "notes_on_the_results": {"notes": ["The plasma frequency is 3.05 eV in the ab plane and 5.67 along c, with a root mean square of 4.11. On their own k-mesh, these sums have 0.49 states per eV and atom at the Fermi level.", "The resistivity times λ is 25.7 × 10⁻¹⁶ Ω m² in the ab plane and 8.96 along c, with a harmonic mean of 15.8."]}, "run_times": {"this_property": ["r²SCAN single point with band energies, 3 runs (14 atoms, 180 k-points): from 6 s (bands at 42 k-points) to 15 s (bands at 90 k-points) on 16 vCPUs, summing to 35 s.", "BoltzTraP2, band interpolation and Boltzmann transport, 2 runs (14 atoms, 7 bands): 3 s (90 irreducible k-points) and 4 s (42 irreducible k-points) on 4 vCPUs (AMD EPYC).", "Together these used 9.8 vCPU-minutes."]}}